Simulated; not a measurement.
{"subject": "Segregation of Cu to the Σ11 (113)[1-10] symmetric tilt boundary of Mo (bcc)", "series": ["Guests at the Σ11 (113)[1-10] symmetric tilt boundary of Mo (bcc), in which the guest changes", "Cu at the grain boundaries of Mo (bcc), in which the boundary changes", "Cu at the Σ11 (113)[1-10] symmetric tilt boundary of bcc metals, in which the host changes"], "method": "Plane-wave PAW r²SCAN, at a cutoff of 450 eV, with no spin–orbit coupling, zero-point energy or entropy. The periodic cell has 168 sites and one guest for every 0.99 nm² of the boundary, 10.0 Å from its images. Its size is fixed, and its second boundary, whose atoms are held, is 13.6 Å away. The learned potential PET-MAD proposed forms at the boundary from 31 starts. r²SCAN relaxed 7 of those forms, mostly the likeliest to be lowest. The perfect crystal, in a cell of 128 sites, was searched likewise. The starts had the guest both on sites and in holes, and an atom that it replaces goes to the perfect crystal. A guest beside a vacancy wasn't tried, and a large one may lie lower there. Relaxations ran to 0.015 eV/Å, looser than the program's default, on 4 k-points with a Gaussian smearing of 0.25 eV. Each energy is a single point on 22 k-points, at a smearing of 0.15 eV, with a search for lower electronic states, extrapolated to no smearing. In those the program solves a few k-points and interpolates to the rest, which isn't its default, and the search's trials take a coarser mesh. The other cells' meshes are about as dense. The other methods are such single points on r²SCAN's lowest structures, scaled to their own volume of Mo: PBEsol (360 eV, lengths × 0.9932) and RPBE (360 eV, lengths × 1.008). Neighbours are an element's atoms up to 1.25 times as far as its nearest. A segregation energy is a form's energy less that of the guest's lowest form in the perfect crystal, so a negative one means that the boundary binds it. Whether the guest would dissolve or precipitate isn't tested.", "known_errors": "In our tests on 14 cases in metals, twice the area moved the lowest segregation energy by 0.04 eV on average (6% of the mean size, and at most 0.20 eV), and the change in the work of separation by 0.05 eV on average (5% of the mean size, and at most 0.39 eV). Harder searches on other potentials found a form over 0.05 eV lower, in the bulk or at the boundary, in none of 40 random cases, and on the faces in 1 of 40.", "lab_check": "This sort missed its lab check, of segregation energies in metals. Differences between guests' enthalpies in one metal were off by 0.43 eV, or 139% of their measured size. The median of three of our higher-energy boundaries stood for a polycrystal. Ours is the lowest site's energy at 0 K, while a measurement is made hot, and averages over many sites.", "clean_boundary": {"method": "r²SCAN", "crystal": "bcc", "sigma": 11, "disorientation_deg": 50.48, "energy_J_m2": 2.032, "excess_volume_A": 0.28, "work_of_separation_J_m2": 4.6, "roomiest_hole_radius_A": 2.22, "roomiest_hole_radius_in_the_bulk_A": 1.76, "repeat_in_coincidence_cells": 1, "found_by": "A search of 5,109 trials on interatomic potentials, ranked by the learned PET-MAD, varied the grains' slide, the boundary's number of atoms and its repeat, at the crystal's composition. r²SCAN relaxed the lowest candidates, and this is the lowest of those that ended soundly, or the simplest that ties with it."}, "in_the_perfect_crystal": [{"form": "in place of Mo", "r²SCAN": {"site_without_the_guest": {"neighbours": "14 Mo at a mean 2.91 Å", "Voronoi_volume_A3": 15.6}, "guest_to_neighbours_A": {"Mo": [2.74, 2.75, 2.75, 2.75, 2.75, 2.75, 2.75, 2.75, 3.1, 3.1, 3.1, 3.1, 3.1, 3.1]}, "guest_Voronoi_volume_A3": 15.7, "largest_move_of_the_host_A": 0.05, "guest_Bader_charge_e": -0.36}}], "at_the_boundary": [{"form": "in place of Mo, 0.2 Å from the plane (the tightest site)", "such_places_per_nm2": 3.04, "r²SCAN": {"site_without_the_guest": {"neighbours": "11 Mo at a mean 2.77 Å", "Voronoi_volume_A3": 15.1}, "guest_to_neighbours_A": {"Mo": [2.49, 2.53, 2.63, 2.63, 2.65, 2.65, 2.66, 2.82, 2.82, 2.99, 2.99]}, "guest_Voronoi_volume_A3": 14.3, "largest_move_of_the_host_A": 0.18, "guest_Bader_charge_e": -0.65, "segregation_energy_eV": -1.09}}, {"form": "in place of Mo, 1.5 Å from the plane", "such_places_per_nm2": 3.04, "r²SCAN": {"site_without_the_guest": {"neighbours": "11 Mo at a mean 2.80 Å", "Voronoi_volume_A3": 15.4}, "guest_to_neighbours_A": {"Mo": [2.53, 2.59, 2.65, 2.65, 2.66, 2.66, 2.77, 2.85, 2.91, 3.08, 3.09]}, "guest_Voronoi_volume_A3": 15.0, "largest_move_of_the_host_A": 0.17, "guest_Bader_charge_e": -0.48, "segregation_energy_eV": -0.75}}, {"form": "in place of Mo, 1.1 Å from the plane", "such_places_per_nm2": 3.04, "r²SCAN": {"site_without_the_guest": {"neighbours": "11 Mo at a mean 2.83 Å", "Voronoi_volume_A3": 15.8}, "guest_to_neighbours_A": {"Mo": [2.55, 2.59, 2.64, 2.64, 2.69, 2.69, 2.7, 2.83, 3.11]}, "guest_Voronoi_volume_A3": 15.3, "largest_move_of_the_host_A": 0.21, "guest_Bader_charge_e": -0.45, "segregation_energy_eV": -0.71}}, {"form": "interstitial, 0.2 Å from the plane", "such_places_per_nm2": 6.07, "r²SCAN": {"nearest_site_of_the_clean_cell_A": 1.56, "guest_to_neighbours_A": {"Mo": [2.37, 2.44, 2.46, 2.49, 2.55, 2.56, 2.81, 2.91]}, "guest_Voronoi_volume_A3": 14.5, "largest_move_of_the_host_A": 0.89, "guest_Bader_charge_e": -0.65, "segregation_energy_eV": -0.53}}, {"form": "interstitial, 1.1 Å from the plane", "such_places_per_nm2": 3.04, "r²SCAN": {"nearest_site_of_the_clean_cell_A": 1.53, "guest_to_neighbours_A": {"Mo": [2.28, 2.43, 2.55, 2.55, 2.57, 2.62]}, "guest_Voronoi_volume_A3": 14.5, "largest_move_of_the_host_A": 0.75, "guest_Bader_charge_e": -0.59, "segregation_energy_eV": -0.34}}, {"form": "in place of Mo, 0.4 Å from the plane (the roomiest site)", "such_places_per_nm2": 3.04, "r²SCAN": {"site_without_the_guest": {"neighbours": "10 Mo at a mean 3.01 Å", "Voronoi_volume_A3": 19.8}, "guest_to_neighbours_A": {"Mo": [2.76, 2.94, 2.95, 2.98, 2.98, 3.08, 3.14, 3.16, 3.19, 3.21, 3.22, 3.23, 3.24, 3.32, 3.34]}, "guest_Voronoi_volume_A3": 19.9, "largest_move_of_the_host_A": 0.07, "guest_Bader_charge_e": -0.14, "segregation_energy_eV": -0.29}}], "lowest_form": {"segregation_energy_eV": {"r²SCAN": -1.09, "PBEsol": -0.95, "RPBE": -0.87}, "agreement": "The methods agree on the sign. In r²SCAN, PBEsol and RPBE the boundary binds the guest. They span 0.22 eV, or 20% of the largest."}, "cohesion": {"method": "The cell is parted at the weakest cut that was found for the clean boundary (others may be as weak) by 13 Å of vacuum, with a dipole correction, and relaxed. The change in the work of separation is the guest's energy on the faces less that in its lowest form at the boundary (Rice and Wang's measure), so a positive one strengthens it and a negative one embrittles it. This is ideal brittle parting, with no plasticity, and it matters only as far as the guest gathers there. r²SCAN relaxed 3 of the potential's forms on the faces. Some places that would also draw an added Mo atom out of the perfect crystal aren't counted for an added guest.", "lab_check": "This sort passed its lab check, of the sign of a guest's effect on cohesion in metals. Most of those measurements are loose, and the size of the change is unchecked.", "with_the_guest_in_its_lowest_form_on_or_just_under_either_face": {"form": "in place of Mo, in the outermost plane of a face", "r²SCAN": {"site_without_the_guest": {"neighbours": "5 Mo at a mean 2.65 Å"}, "guest_to_neighbours_A": {"Mo": [2.52, 2.62, 2.62, 2.71, 2.83, 3.09, 3.09]}, "largest_move_of_the_host_A": 0.15, "guest_Bader_charge_e": -0.46, "change_in_work_function_eV": 0.11, "segregation_energy_eV": -1.51}, "change_in_work_of_separation_eV_per_guest": {"r²SCAN": -0.42, "PBEsol": -0.52, "RPBE": -0.58}, "at_this_coverage": {"r²SCAN": {"J_m2": -0.07, "percent_of_the_clean_work": -1.5}}, "agreement": "The methods agree on the sign. In r²SCAN, PBEsol and RPBE it lowers the work of separation of the boundary. They span 0.16 eV, or 28% of the largest."}, "with_the_guest_left_where_that_cut_finds_it": "the same form"}, "structure": {"about": "The lowest form at the boundary, relaxed in r²SCAN, in Å, from the guest outwards. The boundary is normal to z.", "cell": [[6.684, 7.389, 0.0], [-6.684, 7.389, 0.0], [0.0, 0.0, 27.151]], "atoms": "Cu 0.00 0.00 0.00; Mo 0.00 -1.41 -2.05; Mo 0.00 -1.54 2.01; Mo -2.23 0.52 1.29; Mo 2.23 0.52 1.29; Mo 2.25 0.65 -1.24; Mo -2.25 0.65 -1.24; Mo 0.00 2.66 0.05; Mo 0.00 1.35 -2.47; Mo 0.00 1.22 2.54; Mo -2.12 -2.07 0.36; Mo 2.12 -2.07 0.36; Mo -2.22 -0.70 -3.43; Mo 2.22 -0.70 -3.44; Mo 2.22 -0.83 3.49; Mo -2.22 -0.83 3.49; Mo 0.00 -3.98 -1.41; Mo -2.23 3.26 1.51; Mo 2.23 3.26 1.51; Mo 2.23 3.39 -1.39; Mo -2.23 3.39 -1.39; Mo 0.00 -4.14 1.52; Mo -4.47 -0.14 0.00; Mo 4.47 -0.14 0.00; Mo 0.00 0.02 -4.85; Mo 0.00 3.89 2.94; Mo 0.00 -0.13 4.89; Mo 0.00 4.02 -2.83; Mo 2.24 -3.36 -2.82; Mo -2.24 -3.36 -2.82; Mo -2.22 2.05 -3.89; Mo 2.23 2.05 -3.89; Mo -2.23 1.92 3.98; Mo 2.23 1.92 3.98; Mo 2.23 -3.49 2.92; Mo -2.23 -3.49 2.92; Mo 0.00 -2.70 -4.34; Mo -4.47 -1.43 -2.12; Mo 4.48 -1.43 -2.12; Mo -4.46 -1.55 2.11; Mo 4.46 -1.55 2.11; Mo 0.00 -2.83 4.42; Mo 0.00 5.25 0.29; Mo 2.22 -4.77 0.06; Mo -2.22 -4.77 0.06; Mo -4.46 1.26 2.61; Mo 4.46 1.26 2.61; Mo -4.46 1.39 -2.54; Mo 4.46 1.39 -2.54; Mo 0.00 2.68 -5.30; Mo 0.00 2.55 5.37; Mo 2.22 -2.03 -5.77; Mo -2.22 -2.03 -5.77; Mo -4.45 0.01 -4.87; Mo 4.45 0.01 -4.87; Mo 0.00 -5.32 -3.92; Mo 2.22 -2.16 5.83; Mo -2.23 -2.16 5.83; Mo 4.45 -0.13 4.91; Mo -4.45 -0.13 4.91; Mo -2.23 0.66 -6.26; Mo 2.23 0.66 -6.26; Mo 2.23 4.56 4.42; Mo -2.23 4.56 4.42; Mo 2.22 0.54 6.33; Mo -2.23 0.54 6.33; Mo 2.23 4.68 -4.35; Mo -2.23 4.68 -4.35; Mo 0.00 -5.46 4.00; Mo 0.00 -6.73 -1.27; Mo 0.00 -6.83 1.32; Mo 0.00 -1.35 -7.22; Mo 0.00 -1.48 7.29; Mo 0.00 6.56 3.50; Mo -2.22 -4.70 -5.33; Mo 2.23 -4.70 -5.33; Mo 0.00 6.69 -3.46; Mo -2.23 -4.83 5.40; Mo 2.23 -4.83 5.40; Mo 0.00 1.34 -7.71; Mo 0.00 5.23 5.84; Mo -2.23 3.34 -6.74; Mo 2.23 3.34 -6.74; Mo 2.23 3.22 6.81; Mo -2.23 3.23 6.81; Mo 0.00 -4.04 -6.74; Mo 0.00 1.22 7.77; Mo 0.00 5.35 -5.78; Mo 0.00 -4.16 6.82; Mo 4.46 -1.35 -7.23; Mo -4.46 -1.35 -7.23; Mo 4.45 -1.48 7.29; Mo -4.46 -1.48 7.29; Mo 2.23 -0.70 -8.64; Mo -2.23 -0.70 -8.64; Mo 2.23 -0.83 8.69; Mo 4.45 1.34 -7.72; Mo -2.23 -0.83 8.69; Mo -4.46 1.34 -7.72; Mo 4.45 1.22 7.78; Mo -4.46 1.22 7.78; Mo 0.00 4.00 -8.16; Mo 0.00 3.89 8.23; Mo 2.23 -3.38 -8.16; Mo -2.23 -3.38 -8.16; Mo 0.00 -6.73 -6.27; Mo -2.23 -3.50 8.24; Mo 2.23 -3.50 8.24; Mo 0.00 -6.86 6.34; Mo 2.23 2.00 -9.14; Mo -2.23 2.00 -9.14; Mo 2.23 1.89 9.21; Mo -2.23 1.89 9.21; Mo 0.00 -2.75 -9.57; Mo 0.00 -0.01 -10.06; Mo 0.00 -2.87 9.65; Mo 0.00 -0.12 10.10; Mo 0.00 -5.39 -9.14; Mo 0.00 -5.49 9.21; Mo 2.23 4.64 -9.57; Mo -2.23 4.64 -9.57; Mo 2.23 4.52 9.65; Mo -2.23 4.52 9.65; Mo 0.00 6.56 8.70; Mo 0.00 6.69 -8.64; Mo 0.00 2.66 -10.63; Mo 4.45 0.00 -10.06; Mo -4.46 0.00 -10.06; Mo 0.00 2.55 10.74; Mo 4.45 -0.11 10.10; Mo -4.46 -0.11 10.10; Mo 2.23 -2.08 -10.97; Mo -2.23 -2.08 -10.97; Mo -2.23 -2.19 11.04; Mo 2.23 -2.19 11.04; Mo 2.23 0.71 -11.43; Mo -2.23 0.71 -11.43; Mo 2.23 0.62 11.45; Mo -2.23 0.62 11.45; Mo 2.23 -4.72 -10.63; Mo -2.23 -4.72 -10.63; Mo 2.23 -4.83 10.74; Mo -2.23 -4.83 10.74; Mo 0.00 5.31 -10.97; Mo 0.00 5.20 11.04; Mo 0.00 -1.38 -12.26; Mo 0.00 -1.45 12.31; Mo 2.23 3.30 -12.06; Mo -2.23 3.29 -12.06; Mo 0.00 -4.09 -12.06; Mo 2.23 3.20 12.17; Mo -2.23 3.20 12.17; Mo 0.00 -4.18 12.17; Mo 4.45 -1.38 -12.26; Mo -4.46 -1.38 -12.26; Mo 4.45 -1.45 12.31; Mo -4.46 -1.45 12.31; Mo 0.00 -6.68 -11.44; Mo 0.00 -6.77 11.45; Mo 0.00 1.33 -13.31; Mo 2.23 -0.64 -13.57; Mo -2.23 -0.64 -13.57; Mo 0.00 3.97 -13.52; Mo 4.45 1.33 -13.31; Mo -4.46 1.33 -13.31; Mo 2.23 -3.42 -13.52; Mo -2.23 -3.42 -13.52; Mo 0.00 6.75 -13.57"}, "run_times": ["relaxations with the learned potential PET-MAD, which propose the guest's sites, 3 runs (128 to 168 atoms): 79 to 302 s each on 16 vCPUs (AMD EPYC, Intel Xeon).", "r²SCAN relaxation, 4 runs (128 to 129 atoms): 177 to 408 s each on 8 vCPUs (AMD EPYC).", "r²SCAN single point, with a search for lower electronic states, in the DFT code, 8 runs (128 to 169 atoms): 340 to 2,946 s each on 16 vCPUs (AMD EPYC, Intel Xeon).", "r²SCAN single point, with a search for lower electronic states, in the DFT code, 3 runs (128 to 168 atoms): 45 to 125 s each on one H100.", "PBEsol stresses of the perfect crystal, for its lattice, in the DFT code (1 atoms): 5 s on 16 vCPUs (AMD EPYC).", "PBEsol single point, with a search for lower electronic states, in the DFT code, 2 runs (128 atoms): 23 to 25 s each on one H200.", "RPBE stresses of the perfect crystal, for its lattice, in the DFT code (1 atoms): 4 s on 16 vCPUs (AMD EPYC).", "RPBE single point, with a search for lower electronic states, in the DFT code, 5 runs (128 to 168 atoms): 21 to 58 s each on one H100.", "RPBE single point, with a search for lower electronic states, in the DFT code (128 atoms): 15 s on one H200.", "r²SCAN relaxation, 12 runs (168 to 169 atoms): 385 to 999 s each on 16 vCPUs (AMD EPYC, Intel Xeon, Intel Xeon 6975P-C, Intel Xeon Platinum 8488C).", "PBEsol single point, with a search for lower electronic states, in the DFT code, 4 runs (168 atoms): 27 to 41 s each on one H100.", "r²SCAN relaxation (168 atoms): 22 s on one H200.", "r²SCAN relaxation, 4 runs (168 to 169 atoms): 21 to 26 s each on one H100.", "r²SCAN single point, with a search for lower electronic states, in the DFT code (168 atoms): 97 s on one H200."]}